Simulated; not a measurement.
{"material": "R-3m TlBiS₂(10-14) on Pm-3m BaZrO₃(100)", "family": "junctions of semiconductors and insulators", "design": {"substrate": "BaZrO3", "film": "TlBiS2", "fit": 1}, "method": "One abrupt interface between two stoichiometric slabs in vacuum, at 0 K, with the film strained to the substrate. Indices are on the axes of each space group's standard setting. Each crystal was relaxed beforehand in r²SCAN+rVV10 in VASP. The learned potential PET-MAD ranked its faces and endings, and with D3 chose the arrangement, and but for magnetic metals and some other magnets set the film's thinning and inner displacements and each slab's far face, which DFT holds as they are. r²SCAN+rVV10 in our DFT code (PAW, 480 eV, dipole correction) relaxed up to 6 Å on each side of the interface, and the same atoms of each slab alone, for up to three pairs of endings. The values are those of the pair with the highest work of separation less the cost of its two cuts, which is the potential's less what the bare slabs gain in DFT. Band edges are those of the unstrained bulk crystals in HSE06, plus any spin–orbit shift, lined up by the atoms' potentials in each slab's middle, and followed to the interface along any field there. The spin–orbit shifts of TlBiS₂ are HSE06's own, on that build. They're how far the whole zone's edges move, against the mean potential, when the coupling is turned on. The spin–orbit shifts of BaZrO₃ are from r²SCAN in VASP.", "check_against_measurements": {"summary": "The valence offsets were compared with published measurements on 103 pairs, whatever face was measured, and the conduction offsets on 40, many of them derived from measured gaps. They were 0.91 and 0.93 eV off (root mean square). Half of the valence offsets were within 0.38 eV, but 19 missed by over 1 eV, and the worst by 3.9 eV. Sorted afterwards, those with a face that is said to be made neutral by a partly filled plane, or with a warning of a field, did no better than predicting no change, and those with a gap of over 6 eV were about 1.2 eV off. The work and the dipole are unchecked. About a fifth of the library was added after this comparison: most of its magnets, ordered alloys and semimetals, every crystal of over 24 atoms, and those with Pr, Nd or a noble gas.", "properties": {"valence offset": {"bar": "missed, with a mean error in a change of 0.92 eV, against a bar of 0.35 and 1.76 for predicting no change", "least_change_taken_as_resolved": "0.95 eV"}, "conduction offset": {"bar": "missed, with a mean error in a change of 0.70 eV, against a bar of 0.35 and 1.42 for predicting no change", "least_change_taken_as_resolved": "0.95 eV"}}}, "known_limit": "Our DFT code often warns that a k-mesh, which is shifted off Γ, lacks the crystal's symmetry. For 107 bulk crystals with that warning, the HSE06 gaps were within 0.1 eV of VASP's. Its effect on the slabs is untested.", "warnings": ["Nothing tests how far the two crystals would react in time, or whether this interface could be grown. Other faces, endings or oxygen contents can give very different values."], "caution": "Some of these results are doubtful; see the notes after them.", "substrate": {"formula": "BaZrO3", "space_group": "Pm-3m", "lattice_lengths_A": [4.195, 4.195, 4.195], "face": "(100)", "cells_in_the_ending": 1, "outer_planes_before_relaxing": "ZrO₂, BaO at 2.1 Å", "on_the_relaxed_bare_face": "each element's outermost atom lies at a depth of 0.0 Å for O, 0.0 Å for Zr and 1.9 Å for Ba", "hse06_gap_eV": 4.68, "r2scan_rvv10_gap_without_spin_orbit_coupling_eV": 3.74, "spin_orbit_coupling_included": true, "bare_ionisation_energy_eV": 6.45, "bare_electron_affinity_eV": 1.77}, "film": {"formula": "TlBiS2", "space_group": "R-3m", "lattice_lengths_A": [4.101, 4.101, 22.053], "face": "(10-14)", "cells_in_the_ending": 1, "outer_planes_before_relaxing": "TlBiS₂, TlBiS₂ at 3.1 Å", "on_the_relaxed_bare_face": "each element's outermost atom lies at a depth of 0.0 Å for Tl, 0.2 Å for S and 0.3 Å for Bi", "note": "The lattice lengths are the unstrained crystal's, and the bare levels the strained film's.", "hse06_gap_eV": 0.23, "r2scan_rvv10_gap_without_spin_orbit_coupling_eV": 0.58, "spin_orbit_coupling_included": true, "bare_ionisation_energy_eV": 4.43, "bare_electron_affinity_eV": 4.2}, "fit": "1 cell of TlBiS₂(10-14) on 2 of BaZrO₃(100), with [1-210] along [010], in 35.2 Å² and 82 atoms; the film is strained by +2.3% and −4.0% in the plane and +0.5% along its normal", "values": {"valence_offset_eV": 2.2, "conduction_offset_eV": -2.24, "work_of_separation_J_per_m2": 1.26, "shortest_distance_across_A": 2.7, "interface_dipole_eV": 0.19, "alignment": "straddling (type I), with the lower conduction edge in TlBiS₂ and the higher valence edge in TlBiS₂"}, "standard_errors": {}, "definitions": {"valence_offset_eV": "The film's valence edge less the substrate's.", "conduction_offset_eV": "The film's conduction edge less the substrate's.", "work_of_separation_J_per_m2": "The energy to part the interface into two relaxed slabs, with the film still strained.", "shortest_distance_across_A": "The shortest distance between an atom of the substrate and one of the film.", "interface_dipole_eV": "How far joining raises the film's levels against the substrate's, from where a common vacuum level puts them."}, "search": ["the learned potential PET-MAD, with D3's dispersion, relaxed 32 placings of 2 pairs of endings, and has a work of separation of 1.25 J/m² for this one", "BaZrO₃ ends, before relaxing and in one cell of its face, in ZrO₂, BaO at 2.1 Å", "TlBiS₂ ends, before relaxing and in one cell of its face, in TlBiS₂, TlBiS₂ at 3.1 Å"], "other_endings": ["in the same DFT with BaZrO₃ ending in BaO, ZrO₂ at 2.1 Å, which ranks 0.36 J/m² behind: valence offset +2.41 eV, conduction offset −2.04 eV, dipole +1.97 eV and work of separation 0.90 J/m², with a bare ionisation energy of 4.87 eV for BaZrO₃ and Bi–O nearest across (its joined cell's furthest atom, of S, moved 0.29 Å)"], "bonding": "shortest distance across 2.70 Å (S–Zr, the film's atom first); contacts within 1.17 times their covalent radii and 0.7 Å of both atoms' shortest: S–Zr 5.7 per nm² at 2.70–2.75 Å", "structure": {"cell_A": [[4.195, 0.0, 0.0], [0.0, 8.389, 0.0], [0.0, 0.0, 56.0]], "symbols": "Ba O Zr O O Ba O Zr O O Ba O Zr O O Ba O Zr O O Ba O Zr O O Ba O Zr O O Ba O Zr O O Ba O Zr O O Ba O Zr O O Ba O Zr O O S Tl Bi S S Tl Bi S S Tl Bi S S Tl Bi S S Tl Bi S S Tl Bi S S Tl Bi S S Tl Bi S", "substrate_atoms": 50, "positions_from_the_learned_potential_A": [[0.01, 0.0, 6.83], [2.09, 2.09, 6.68], [2.1, 2.1, 8.72], [4.19, 2.09, 8.74], [2.1, 8.39, 8.74], [0.0, 8.39, 10.89], [2.1, 2.1, 10.87], [2.1, 2.1, 12.96], [0.0, 2.1, 12.96], [2.1, 0.0, 12.96], [0.0, 0.0, 15.06], [2.1, 2.1, 15.06], [2.1, 2.1, 17.15], [0.0, 2.1, 17.15], [2.1, 0.0, 17.15], [0.0, 0.0, 19.25], [2.1, 2.1, 19.25], [2.1, 2.1, 21.34], [0.0, 2.09, 21.33], [2.1, 8.39, 21.33], [0.0, 0.0, 23.48], [2.1, 2.09, 23.44], [2.1, 2.1, 25.49], [0.0, 2.13, 25.47], [2.1, 0.0, 25.47], [0.01, 4.2, 6.83], [2.09, 6.29, 6.68], [2.1, 6.29, 8.72], [4.19, 6.29, 8.74], [2.1, 4.19, 8.74], [0.0, 4.19, 10.89], [2.1, 6.29, 10.87], [2.1, 6.29, 12.96], [0.0, 6.29, 12.96], [2.1, 4.19, 12.96], [0.0, 4.19, 15.06], [2.1, 6.29, 15.06], [2.1, 6.29, 17.15], [0.0, 6.29, 17.15], [2.1, 4.19, 17.15], [0.0, 4.19, 19.25], [2.1, 6.29, 19.25], [2.1, 6.29, 21.34], [0.0, 6.29, 21.34], [2.1, 4.2, 21.34], [4.19, 4.19, 23.48], [2.1, 6.31, 23.45], [2.09, 6.29, 25.48], [0.0, 6.28, 25.48], [2.1, 4.2, 25.43], [4.19, 1.99, 48.97], [2.1, 4.31, 49.32], [2.1, 0.21, 48.86], [4.19, 6.57, 48.8], [2.1, 0.12, 46.27], [0.0, 2.42, 45.99], [0.0, 6.54, 46.12], [2.1, 4.7, 45.93], [0.0, 6.74, 43.16], [2.1, 0.66, 43.01], [2.1, 4.85, 43.0], [0.0, 2.96, 42.84], [2.1, 4.89, 40.16], [0.0, 7.2, 40.01], [0.0, 3.0, 40.0], [2.1, 1.11, 39.84], [0.0, 3.05, 37.16], [2.1, 5.36, 37.01], [2.1, 1.16, 37.0], [0.0, 7.66, 36.84], [2.1, 1.2, 34.16], [0.0, 3.51, 34.01], [0.0, 7.7, 34.0], [2.1, 5.81, 33.84], [0.01, 7.92, 31.17], [2.1, 1.83, 31.1], [2.1, 6.04, 30.98], [0.01, 4.15, 30.6], [2.1, 6.07, 28.21], [0.0, 8.37, 27.75], [0.0, 4.12, 27.93], [2.1, 2.3, 28.17]], "relaxed_positions_A": [[0.01, 0.0, 6.83], [2.09, 2.09, 6.68], [2.1, 2.1, 8.72], [4.19, 2.09, 8.74], [2.1, 8.39, 8.74], [0.0, 8.39, 10.89], [2.1, 2.1, 10.87], [2.1, 2.1, 12.96], [0.0, 2.1, 12.96], [2.1, 0.0, 12.96], [0.0, 0.0, 15.06], [2.1, 2.1, 15.06], [2.1, 2.1, 17.15], [0.0, 2.1, 17.15], [2.1, 0.0, 17.15], [0.0, 0.0, 19.25], [2.1, 2.1, 19.25], [2.1, 2.1, 21.34], [0.0, 2.1, 21.34], [2.1, 8.39, 21.34], [0.0, 0.0, 23.47], [2.1, 2.09, 23.44], [2.1, 2.1, 25.49], [0.0, 2.13, 25.48], [2.1, 0.0, 25.48], [0.01, 4.2, 6.83], [2.09, 6.29, 6.68], [2.1, 6.29, 8.72], [4.19, 6.29, 8.74], [2.1, 4.19, 8.74], [0.0, 4.19, 10.89], [2.1, 6.29, 10.87], [2.1, 6.29, 12.96], [0.0, 6.29, 12.96], [2.1, 4.19, 12.96], [0.0, 4.19, 15.06], [2.1, 6.29, 15.06], [2.1, 6.29, 17.15], [0.0, 6.29, 17.15], [2.1, 4.19, 17.15], [0.0, 4.19, 19.25], [2.1, 6.29, 19.25], [2.1, 6.29, 21.34], [0.0, 6.29, 21.34], [2.1, 4.2, 21.34], [4.19, 4.19, 23.48], [2.1, 6.31, 23.45], [2.1, 6.29, 25.48], [0.0, 6.29, 25.49], [2.1, 4.2, 25.44], [4.19, 1.96, 48.98], [2.1, 4.29, 49.33], [2.1, 0.19, 48.87], [4.19, 6.55, 48.8], [2.1, 0.1, 46.28], [0.0, 2.39, 45.99], [0.0, 6.51, 46.12], [2.1, 4.67, 45.93], [0.0, 6.71, 43.17], [2.1, 0.63, 43.01], [2.1, 4.82, 43.01], [0.0, 2.93, 42.85], [2.1, 4.87, 40.17], [0.0, 7.17, 40.01], [0.0, 2.98, 40.01], [2.1, 1.08, 39.85], [0.0, 3.02, 37.17], [2.1, 5.33, 37.01], [2.1, 1.13, 37.01], [0.0, 7.63, 36.85], [2.1, 1.18, 34.17], [0.0, 3.48, 34.01], [0.0, 7.68, 34.01], [2.1, 5.78, 33.85], [-0.0, 7.91, 31.18], [2.1, 1.83, 31.13], [2.1, 6.03, 30.99], [-0.0, 4.15, 30.6], [2.1, 6.08, 28.22], [0.0, 8.38, 27.71], [0.0, 4.13, 27.93], [2.1, 2.3, 28.18]], "largest_force_eV_per_A": 0.048}, "notes_on_the_results": {"warnings": ["Spin–orbit coupling may close or invert TlBiS₂'s gap, so its edges may be out by a few tenths of an eV.", "The comparison with measurements had no search of the whole zone, and took every spin–orbit shift from r²SCAN, so it doesn't test how the edges of TlBiS₂ are found here."]}, "run_times": ["structure search with the learned potential PET-MAD and D3 (82 atoms): 274 s on 16 vCPUs (AMD EPYC).", "r²SCAN+rVV10 potentials and edges of a bulk crystal in our DFT code, 2 runs (4 to 5 atoms): 5 to 7 s each on 16 vCPUs (AMD EPYC, Intel Xeon).", "HSE06 band edges of a bulk crystal in our DFT code, 2 runs (4 to 5 atoms): 5 to 9 s each on 16 vCPUs (AMD EPYC, Intel Xeon).", "r²SCAN+rVV10 relaxation of a slab in our DFT code, 5 runs (32 to 82 atoms): 29 to 346 s each on 16 vCPUs (AMD EPYC, Intel Xeon).", "r²SCAN+rVV10 single point of a slab in our DFT code, 5 runs (32 to 82 atoms): 27 to 265 s each on 16 vCPUs (AMD EPYC, Intel Xeon).", "HSE06 band edges of BaZrO₃, at listed points and over the zone, in our DFT code (5 atoms): 13 s on 16 vCPUs (AMD EPYC).", "HSE06 band edges of TlBiS₂, at listed points and over the zone, in our DFT code (4 atoms): 13 s on 16 vCPUs (AMD EPYC).", "HSE06 band edges of TlBiS₂ over the zone, without and with spin–orbit coupling, each started from r²SCAN, in our DFT code (4 atoms): 46 s on 16 vCPUs (Intel Xeon)."]}